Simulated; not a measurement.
{"material": "P4₂/nmc ZrO₂(001) on I4₁/a CaZnF₄(001)", "family": "junctions of semiconductors and insulators", "design": {"substrate": "CaZnF4", "film": "ZrO2 P4_2/nmc", "fit": 1}, "method": "One abrupt interface between two stoichiometric slabs in vacuum, at 0 K, with the film strained to the substrate. Indices are on the axes of each space group's standard setting. Each crystal was relaxed beforehand in r²SCAN+rVV10 in VASP. The learned potential PET-MAD ranked its faces and endings, and with D3 chose the arrangement, and but for magnetic metals and some other magnets set the film's thinning and inner displacements and each slab's far face, which DFT holds as they are. r²SCAN+rVV10 in our DFT code (PAW, 480 eV, dipole correction) relaxed up to 6 Å on each side of the interface, and the same atoms of each slab alone, for up to three pairs of endings. The values are those of the pair with the highest work of separation less the cost of its two cuts, which is the potential's less what the bare slabs gain in DFT. Band edges are those of the unstrained bulk crystals in HSE06, plus any spin–orbit shift from r²SCAN in VASP, lined up by the atoms' potentials in each slab's middle, and followed to the interface along any field there.", "check_against_measurements": {"summary": "The valence offsets were compared with published measurements on 103 pairs, whatever face was measured, and the conduction offsets on 40, many of them derived from measured gaps. They were 0.91 and 0.93 eV off (root mean square). Half of the valence offsets were within 0.38 eV, but 19 missed by over 1 eV, and the worst by 3.9 eV. Sorted afterwards, those with a face that is said to be made neutral by a partly filled plane, or with a warning of a field, did no better than predicting no change, and those with a gap of over 6 eV were about 1.2 eV off. The work and the dipole are unchecked. About a fifth of the library was added after this comparison: most of its magnets, ordered alloys and semimetals, every crystal of over 24 atoms, and those with Pr, Nd or a noble gas.", "properties": {"valence offset": {"bar": "missed, with a mean error in a change of 0.92 eV, against a bar of 0.35 and 1.76 for predicting no change", "least_change_taken_as_resolved": "0.95 eV"}, "conduction offset": {"bar": "missed, with a mean error in a change of 0.70 eV, against a bar of 0.35 and 1.42 for predicting no change", "least_change_taken_as_resolved": "0.95 eV"}}}, "known_limit": "Our DFT code often warns that a k-mesh, which is shifted off Γ, lacks the crystal's symmetry. For 107 bulk crystals with that warning, the HSE06 gaps were within 0.1 eV of VASP's. Its effect on the slabs is untested.", "warnings": ["Nothing tests how far the two crystals would react in time, or whether this interface could be grown. Other faces, endings or oxygen contents can give very different values."], "caution": "Some of these results are doubtful; see the notes after them.", "substrate": {"formula": "CaZnF4", "space_group": "I4_1/a", "lattice_lengths_A": [5.239, 5.239, 10.921], "face": "(001)", "cells_in_the_ending": 1, "outer_planes_before_relaxing": "F₂, CaZn at 1.0 Å, F₂ at 2.0 Å, F₂ at 2.7 Å", "on_the_relaxed_bare_face": "each element's outermost atom lies at a depth of 0.0 Å for F, 0.8 Å for Zn and 1.0 Å for Ca", "hse06_gap_eV": 7.82, "r2scan_rvv10_gap_without_spin_orbit_coupling_eV": 6.02, "spin_orbit_coupling_included": true, "bare_ionisation_energy_eV": 10.39, "bare_electron_affinity_eV": 2.57}, "film": {"formula": "ZrO2", "space_group": "P4_2/nmc", "lattice_lengths_A": [3.596, 3.596, 5.201], "face": "(001)", "cells_in_the_ending": 1, "outer_planes_before_relaxing": "O, Zr at 1.0 Å, O at 2.1 Å, O at 2.6 Å", "on_the_relaxed_bare_face": "each element's outermost atom lies at a depth of 0.0 Å for O and 0.8 Å for Zr", "note": "The lattice lengths are the unstrained crystal's, and the bare levels the strained film's.", "hse06_gap_eV": 5.69, "r2scan_rvv10_gap_without_spin_orbit_coupling_eV": 4.58, "spin_orbit_coupling_included": true, "bare_ionisation_energy_eV": 8.49, "bare_electron_affinity_eV": 2.8}, "fit": "2 cells of ZrO₂(001) on 1 of CaZnF₄(001), with [1-10] along [100], in 27.5 Å² and 84 atoms; the film is strained by +3.0% and +3.0% in the plane and −1.0% along its normal", "values": {"valence_offset_eV": 1.72, "conduction_offset_eV": -0.42, "work_of_separation_J_per_m2": 1.98, "shortest_distance_across_A": 2.06, "interface_dipole_eV": -0.19, "alignment": "straddling (type I), with the lower conduction edge in ZrO₂ and the higher valence edge in ZrO₂"}, "standard_errors": {}, "definitions": {"valence_offset_eV": "The film's valence edge less the substrate's.", "conduction_offset_eV": "The film's conduction edge less the substrate's.", "work_of_separation_J_per_m2": "The energy to part the interface into two relaxed slabs, with the film still strained.", "shortest_distance_across_A": "The shortest distance between an atom of the substrate and one of the film.", "interface_dipole_eV": "How far joining raises the film's levels against the substrate's, from where a common vacuum level puts them."}, "search": ["the learned potential PET-MAD, with D3's dispersion, relaxed 32 placings, and has a work of separation of 1.98 J/m² for this one", "CaZnF₄ ends, before relaxing and in one cell of its face, in F₂, CaZn at 1.0 Å, F₂ at 2.0 Å, F₂ at 2.7 Å", "ZrO₂ ends, before relaxing and in one cell of its face, in O, Zr at 1.0 Å, O at 2.1 Å, O at 2.6 Å"], "other_endings": [], "bonding": "shortest distance across 2.06 Å (O–Zn, the film's atom first); contacts within 1.17 times their covalent radii and 0.7 Å of both atoms' shortest: O–Zn 3.6 per nm² at 2.06 Å, Zr–F 10.9 per nm² at 2.31–2.47 Å, O–Ca 3.6 per nm² at 2.38 Å", "structure": {"cell_A": [[5.239, 0.0, 0.0], [0.0, 5.239, 0.0], [0.0, 0.0, 50.4]], "symbols": "F F Ca Zn F F F F Ca Zn F F F F Ca Zn F F F F Ca Zn F F F F Ca Zn F F F F Ca Zn F F F F Ca Zn F F O Zr O O Zr O O Zr O O Zr O O Zr O O Zr O O Zr O O Zr O O Zr O O Zr O O Zr O O Zr O O Zr O O Zr O", "substrate_atoms": 42, "positions_from_the_learned_potential_A": [[4.13, 3.94, 6.87], [1.11, 1.3, 6.87], [2.62, 2.62, 7.87], [5.24, 0.0, 7.67], [3.88, 0.94, 8.72], [1.35, 4.3, 8.72], [1.39, 1.71, 9.63], [3.85, 3.54, 9.62], [2.62, 0.0, 10.53], [5.24, 2.62, 10.58], [0.95, 4.0, 11.54], [4.29, 1.24, 11.54], [1.66, 1.27, 12.3], [3.57, 3.97, 12.3], [0.0, 0.0, 13.3], [2.62, 2.62, 13.3], [1.27, 3.57, 14.3], [3.97, 1.66, 14.3], [3.97, 4.28, 15.03], [1.27, 0.95, 15.03], [0.0, 2.62, 16.03], [2.62, 0.0, 16.03], [3.57, 1.35, 17.03], [1.66, 3.89, 17.03], [4.28, 3.89, 17.76], [0.95, 1.35, 17.76], [2.62, 2.62, 18.76], [0.0, 0.0, 18.76], [3.89, 0.95, 19.76], [1.35, 4.28, 19.76], [1.36, 1.66, 20.52], [3.87, 3.58, 20.5], [2.61, 5.23, 21.51], [5.21, 2.59, 21.45], [0.92, 3.96, 22.43], [4.32, 1.24, 22.51], [1.72, 1.25, 23.32], [3.51, 3.88, 23.23], [5.24, 5.12, 24.14], [2.67, 2.56, 24.41], [0.99, 3.37, 25.2], [3.68, 1.03, 25.31], [3.86, 5.19, 43.53], [5.17, 1.26, 42.64], [1.24, 5.19, 41.76], [3.86, 5.18, 40.95], [5.15, 3.86, 40.03], [1.24, 5.15, 39.07], [3.87, 5.14, 38.4], [5.16, 1.23, 37.44], [1.24, 5.16, 36.43], [3.86, 5.16, 35.87], [5.16, 3.85, 34.86], [1.24, 5.15, 33.86], [3.86, 5.15, 33.29], [5.16, 1.23, 32.29], [1.4, 0.08, 31.35], [4.19, 0.28, 30.56], [0.41, 4.3, 29.63], [1.55, 0.52, 28.77], [3.91, 0.82, 27.84], [5.01, 2.31, 26.88], [1.04, 0.83, 26.09], [1.24, 2.57, 43.53], [2.55, 3.88, 42.64], [3.86, 2.57, 41.76], [1.24, 2.56, 40.95], [2.53, 1.24, 40.03], [3.86, 2.53, 39.07], [1.25, 2.52, 38.4], [2.54, 3.85, 37.44], [3.86, 2.54, 36.43], [1.24, 2.54, 35.87], [2.54, 1.23, 34.86], [3.86, 2.53, 33.86], [1.24, 2.53, 33.29], [2.54, 3.85, 32.29], [4.05, 2.74, 31.32], [1.57, 2.88, 30.55], [3.06, 1.71, 29.62], [4.11, 3.2, 28.68], [1.26, 3.4, 27.81], [2.41, 4.93, 26.96], [3.64, 3.54, 25.97]], "relaxed_positions_A": [[4.13, 3.94, 6.87], [1.11, 1.3, 6.87], [2.62, 2.62, 7.87], [5.24, 0.0, 7.67], [3.88, 0.94, 8.72], [1.35, 4.3, 8.72], [1.39, 1.71, 9.63], [3.85, 3.54, 9.62], [2.62, 0.0, 10.53], [5.24, 2.62, 10.58], [0.95, 4.0, 11.54], [4.29, 1.24, 11.54], [1.66, 1.27, 12.3], [3.57, 3.97, 12.3], [0.0, 0.0, 13.3], [2.62, 2.62, 13.3], [1.27, 3.57, 14.3], [3.97, 1.66, 14.3], [3.97, 4.28, 15.03], [1.27, 0.95, 15.03], [0.0, 2.62, 16.03], [2.62, 0.0, 16.03], [3.57, 1.35, 17.03], [1.66, 3.89, 17.03], [4.28, 3.89, 17.76], [0.95, 1.35, 17.76], [2.62, 2.62, 18.76], [0.0, 0.0, 18.76], [3.89, 0.95, 19.76], [1.35, 4.28, 19.76], [1.35, 1.65, 20.51], [3.89, 3.57, 20.48], [2.61, 5.22, 21.51], [5.21, 2.58, 21.47], [0.92, 3.96, 22.42], [4.32, 1.22, 22.5], [1.71, 1.25, 23.29], [3.51, 3.86, 23.2], [5.23, 5.11, 24.14], [2.66, 2.55, 24.41], [0.96, 3.33, 25.17], [3.67, 1.01, 25.3], [3.94, 5.29, 43.48], [5.25, 1.37, 42.58], [1.33, 5.3, 41.7], [3.94, 5.29, 40.9], [5.23, 3.97, 39.97], [1.33, 5.26, 39.01], [3.95, 5.25, 38.34], [5.25, 1.33, 37.38], [1.32, 5.26, 36.38], [3.94, 5.26, 35.81], [5.25, 3.95, 34.81], [1.33, 5.26, 33.8], [3.94, 5.26, 33.23], [5.25, 1.33, 32.23], [1.44, 0.14, 31.28], [4.2, 0.32, 30.54], [0.38, 4.3, 29.62], [1.54, 0.52, 28.74], [3.91, 0.81, 27.84], [5.0, 2.3, 26.86], [1.03, 0.8, 26.07], [1.32, 2.67, 43.48], [2.63, 3.99, 42.58], [3.95, 2.68, 41.7], [1.32, 2.67, 40.9], [2.61, 1.35, 39.97], [3.95, 2.64, 39.01], [1.33, 2.63, 38.34], [2.63, 3.95, 37.38], [3.94, 2.64, 36.38], [1.32, 2.64, 35.81], [2.63, 1.33, 34.81], [3.94, 2.64, 33.8], [1.32, 2.64, 33.23], [2.63, 3.95, 32.23], [4.11, 2.82, 31.24], [1.58, 2.91, 30.54], [3.04, 1.72, 29.6], [4.08, 3.23, 28.63], [1.25, 3.39, 27.8], [2.41, 4.92, 26.96], [3.63, 3.52, 25.94]], "largest_force_eV_per_A": 0.065}, "notes_on_the_results": {"warnings": ["The slab of ZrO₂ carries a field, by which its levels are put 0.12 eV higher at the interface than in its middle. The values are less sure for that.", "Alone, the slab of ZrO₂ has rearranged, moving an atom of Zr by 1.3 Å, much as in the joined cell. Its bare levels are that slab's, and the work is measured against it."]}, "run_times": ["structure search with the learned potential PET-MAD and D3 (84 atoms): 298 s on 16 vCPUs (AMD EPYC).", "r²SCAN+rVV10 potentials and edges of a bulk crystal in our DFT code, 2 runs (6 to 12 atoms): 4 to 9 s each on 16 vCPUs (AMD EPYC).", "HSE06 band edges of a bulk crystal in our DFT code, 2 runs (6 to 12 atoms): 6 to 11 s each on 16 vCPUs (AMD EPYC).", "r²SCAN+rVV10 relaxation of a slab in our DFT code, 3 runs (42 to 84 atoms): 39 to 389 s each on 16 vCPUs (Intel Xeon).", "r²SCAN+rVV10 single point of a slab in our DFT code, 3 runs (42 to 84 atoms): 17 to 43 s each on 16 vCPUs (AMD EPYC, Intel Xeon)."]}